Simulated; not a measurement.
{"formula": "Ca4Sb3", "space_group": "Pbam", "property": "effective masses", "method": {"name": "r²SCAN+rVV10 without spin–orbit coupling or phonons, as the bare bands' conductivity masses, averaged over each edge's carriers at 300 K", "program": "The DFT code and BoltzTraP2 26.3.1", "known_error": "In our tests against HSE06 with spin–orbit coupling, r²SCAN's mean masses were 8% off for the electrons of 12 semiconductors and 13% off for the holes of nine, which were mostly too light."}, "notes": ["A carrier's mass is the harmonic mean over directions.", "The distance to the next band is the least at one k-point, among the states within 0.1 eV of the edge.", "Spin–orbit coupling on its heavy atoms can change the masses markedly.", "Coordinates of k are in the reciprocal axes of the conventional cell."], "caution": "Some of these results are doubtful; see the notes after them.", "structure": {"cell": {"a": 12.188, "b": 12.602, "c": 11.091}, "sites": [["Ca", "4e", 0, 0, 0.1895], ["Ca", "4g", 0.1006, 0.2925, 0], ["Ca", "4g", 0.2245, 0.5772, 0], ["Ca", "4h", 0.1306, 0.1483, 0.5], ["Ca", "8i", 0.0875, 0.7367, 0.2656], ["Ca", "8i", 0.1813, 0.4381, 0.3253], ["Sb", "4f", 0, 0.5, 0.1304], ["Sb", "4g", 0.1374, 0.8548, 0], ["Sb", "4h", 0.0396, 0.6082, 0.5], ["Sb", "4h", 0.1308, 0.8879, 0.5], ["Sb", "8i", 0.1677, 0.1762, 0.2332]], "relaxed_in": "r²SCAN+rVV10", "starting_structure": "a guess, made by putting other elements into another crystal's structure, and relaxing or resizing it with learned potentials"}, "values": {"electron_mass_mₑ": 0.48, "electron_masses_by_direction_mₑ": {"along c": 0.16, "along a": 10, "along b": 12}, "electron_density_of_states_mass_mₑ": 1.6, "effective_density_of_conduction_states_at_300_K_per_cm3": 5.2e+19, "conduction_bottom_at": "zone-boundary point k = (0, 0, 0.5)", "distance_to_the_next_conduction_band_eV": 0.0, "hole_mass_mₑ": 1.1, "hole_masses_by_direction_mₑ": {"along b": 0.63, "along a": 1.4, "along c": 3.0}, "hole_density_of_states_mass_mₑ": 2.6, "effective_density_of_valence_states_at_300_K_per_cm3": 1e+20, "valence_top_at": "Γ", "distance_to_the_next_valence_band_eV": 0.0}, "ground_state": {"method": "r²SCAN+rVV10", "program": "dft", "energy_above_hull_meV_per_atom": 0, "magnetic_order": "none"}, "notes_on_the_results": {"notes": ["HSE06 puts the valence top at zone-boundary point k = (0.5, 0.5, 0), so the holes' masses may differ from these.", "The remaining notes are on the crystal's structure and ground state.", "In r²SCAN+rVV10, a gap as narrow as this crystal's is often half the real one, or less."]}, "run_times": {"this_property": ["r²SCAN+rVV10 single point with band energies, 6 runs (56 atoms, 3×3×3 k-mesh): from 42 s (bands at 12 k-points) to 14 min (bands at 320 k-points) on 16 vCPUs, summing to 43 min.", "BoltzTraP2, band interpolation and Boltzmann transport (56 atoms, 9 bands, 566 irreducible k-points): 6 s on 4 vCPUs (AMD EPYC).", "Together these used 11 vCPU-hours."]}}